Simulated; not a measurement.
{"reaction": "Ru(cod)(CO)2 + CH4 → RuH(CH3)(cod)(CO)2", "what": "Oxidative addition in the gas: the metal inserts into the C–H bond of CH4.", "abbreviations": {"cod": "1,5-cyclooctadiene, C8H12"}, "about": "One reaction of two uncharged molecules in the gas. The first is a precursor for atomic layer or chemical vapour deposition, a fragment of one or the product of its earlier exchanges, and the other a co-reactant, etchant, by-product or radical that it may meet. Such reactions run where doses overlap, and are only analogues of those on a surface. The reaction was listed by rule, so the same pair may react faster in another way, and its molecules may never have been made. Each is taken as a monomer, though some, such as BH3 and many of Al's, dimerise. Formulas show which atoms are joined, and no multiple bonds.", "method": {"program": "PySCF 2.15.1, in Gaussian basis sets with density fitting. Elements beyond Kr have scalar-relativistic core potentials, and lighter ones no relativity.", "search": "The learned potential OrbMol-v2 searched each molecule's shapes, conformers and spins. It sought the path from random guesses with the bonds half made, and by drawing the free molecules together, and followed each saddle down on both sides. Isomers of one complex are taken to interconvert freely.", "structures": "The lowest few forms of each molecule and the lowest path's saddles were relaxed in ωB97X-D3(BJ), in def2-TZVP with def2-SVP on C and H. So were that path's intermediates, and the reactants' complex and the deepest one where the potential binds them by over 34 kJ/mol, in one whole spin. That functional also gave the harmonic vibrations (by finite differences), the dipoles, the Mayer bond orders and the Hirshfeld charges, whose free atoms are spherical, spin-restricted Hartree–Fock ones.", "energies": "Single points on those structures in def2-TZVPD, with no counterpoise correction. ωB97M-V is the main method, and each molecule has the spin that is lowest in it. Open shells are unrestricted, and so is a singlet saddle, pair's complex or molecule with a partly filled d shell, where ωB97X-D3(BJ) finds that lower. Those states were tested for stability only in that functional, from which the others start. The d⁰ molecules of Cr, Ru and Os were tested too, unless a doubt says otherwise, but are taken as open shells only where all four functionals prefer that by 8 kJ/mol or more, since exact exchange favours it. Other singlet molecules are restricted and untested. r²SCAN has no exact exchange, and usually puts barriers too low. Spin–orbit coupling is left out, but for the levels of free O, OH and halogen atoms, which are from separate first-order PBE0 runs in our DFT code.", "thermal_terms": "Ideal gases at 1 bar, of rigid rotors with unscaled harmonic vibrations, each in one conformer. The entropy of modes under about 100 cm⁻¹ is damped by Grimme's formula. All the methods share these terms.", "rates": "Transition-state theory from the free reactants over each saddle, with Eckart's tunnelling. That is in series with their meeting, as hard spheres 5 Å across, and with the products' parting, by detailed balance with such a meeting (or for a single product, with its falling apart at kT/h). They're forward rates, in the limit of high pressure, with any complex in a steady state. An error of 10 kJ/mol changes one eightfold at 300 °C. The shared entropies' error can be tenfold too, and isn't in the spread."}, "known_errors": ["Against measurements on small molecules, ωB97M-V missed three of our five marks. Its reaction enthalpies are off by 7 kJ/mol on average (8%) in 27 cases with no transition metal, which passed, and by 20 (24%) in 14 with one, which missed. Its 16 rates of abstraction are off threefold on average, which passed. Its 12 other rates are off twentyfold, and their changes between like cases by 106%, which missed. The worst are its only two of transition metals: Ti(NMe2)4 with NH3 is ten million times too slow, for no known reason, and Fe(CO)4 with H2, which changes spin, 20,000 times too fast. Its 20 activation energies are off by 7 kJ/mol (42%), which missed. In that order CCSD(T), which lacks that Ti case, is off by 6%, 16%, elevenfold, eightfold and 21%. Four more cases have no calculated rate. Nearly all the rates are of silanes and germanes, and none is of Mo, W, Ru, Rh or Ir, nor of an exchange between centres, a silylation, an addition to an oxo or a transfer of O.", "In 47 random cases with a rate, most of them small, a separate search from other random starts gave one over ten times higher in 1 (2%), by 300,000 times, and over ten times lower in 2.", "DFT refines only the potential's lowest saddle for a stage, unless that fails. "], "molecules": {"Ru(cod)(CO)2": {"spin": "singlet", "charges_e": ["Ru +0.24"], "dipole_D": 3.51, "symmetry_number": 1}, "CH4": {"spin": "singlet", "reacting_bonds": ["C–H 1.10 Å, order 1.00"], "dipole_D": 0.0, "symmetry_number": 12}, "RuH(CH3)(cod)(CO)2": {"spin": "singlet", "reacting_bonds": ["Ru–C 2.14 Å, order 0.94", "Ru–H 1.62 Å, order 0.77"], "charges_e": ["Ru +0.30"], "dipole_D": 3.87, "symmetry_number": 1}}, "the_parted_bond_in_the_product": "C–H 2.45 Å, order 0.02", "reaction_enthalpy_at_298_K_kJ_mol": {"ωB97M-V": -14.4, "PW6B95-D3(BJ)": 12.4, "PBE0-D3(BJ)": 4.1, "r²SCAN-D4": 8.1, "range": "26.8 kJ/mol, 275% of their mean size", "signs": "differ"}, "of_which_zero_point_kJ_mol": 6.1, "reaction_entropy_at_298_K_J_mol_K": -150.9, "ωB97M-V_reaction_free_energy_at_1_bar_kJ_mol": {"100 °C": 42.1, "200 °C": 57.3, "300 °C": 72.3, "400 °C": 87.1}, "paths": [{"whole_spin": "singlet", "tries": 200, "path": "The lowest found. A lower one may exist.", "stages": [{"saddle_between": "the reactants' complex and the product, by descents on the potential, whose saddle is like this one", "imaginary_mode_cm-1": "1005i", "enthalpy_over_the_free_reactants_at_298_K_kJ_mol": {"ωB97M-V": 51.4, "PW6B95-D3(BJ)": 75.8, "PBE0-D3(BJ)": 60.9, "r²SCAN-D4": 66.8, "range": "24.4 kJ/mol, 38% of their mean size", "signs": "agree"}, "of_which_zero_point_kJ_mol": 1.1, "entropy_at_298_K_J_mol_K": -150.7, "parting": ["C–H 1.53 Å, order 0.34"], "forming": ["Ru–C 2.25 Å, order 0.64", "Ru–H 1.62 Å, order 0.57"], "charge_on_the_first_reactants_atoms_e": 0.09, "structure_Å": "Ru 0.00 0.00 0.00; C -0.83 -1.91 0.66; H -0.03 -2.62 0.87; C -1.14 -1.72 -0.72; H -0.56 -2.33 -1.42; C -2.50 -1.35 -1.27; H -3.17 -2.23 -1.29; H -2.36 -1.04 -2.32; C -3.15 -0.20 -0.50; H -3.84 0.35 -1.16; H -3.77 -0.58 0.33; C -2.13 0.78 0.06; H -2.09 1.76 -0.44; C -1.65 0.74 1.37; H -1.31 1.68 1.81; C -2.00 -0.36 2.35; H -3.02 -0.19 2.75; H -1.32 -0.26 3.22; C -1.88 -1.78 1.77; H -2.85 -2.13 1.40; H -1.61 -2.47 2.58; C 1.04 0.16 1.65; O 1.68 0.26 2.59; C 1.40 -0.74 -1.02; O 2.23 -1.20 -1.65; C 0.55 2.09 -0.61; H 1.64 2.14 -0.66; H 0.19 2.68 0.24; H -0.16 0.93 -1.32; H 0.17 2.61 -1.51"}]}], "rates": {"°C": [100, 200, 300, 400], "log10_rate_constant_cm3_per_molecule_and_s": {"ωB97M-V": [-21.2, -19.6, -18.5, -17.7], "PW6B95-D3(BJ)": [-24.6, -22.3, -20.7, -19.6], "PBE0-D3(BJ)": [-22.5, -20.6, -19.4, -18.4], "r²SCAN-D4": [-23.3, -21.3, -19.9, -18.9], "range": [3.4, 2.7, 2.2, 1.9]}, "ωB97M-V_log10_chance_per_collision": [-11.9, -10.4, -9.3, -8.6], "ωB97M-V_limited_at_300_°C_by": "a saddle", "ωB97M-V_tunnelling_factor_at_the_highest_saddle": [2.0, 1.5, 1.3, 1.2]}, "doubts": ["A single product has to lose its energy in collisions, so at a reactor's low pressure the rate can be far lower, or the product may fall apart in another way."], "run_times": ["search over shapes, conformers and spins, with the learned potential OrbMol-v2, 2 runs (25 to 30 atoms): 94 to 196 s each on 16 vCPUs (AMD EPYC, Intel Xeon).", "ωB97X-D3(BJ) relaxations and vibrations, and single points in four functionals, in PySCF, 2 runs (25 to 30 atoms): 3,634 to 4,359 s each on 16 vCPUs (AMD EPYC).", "search over shapes, conformers and spins, with the learned potential OrbMol-v2 (5 atoms): 9 s on 4 vCPUs (Intel Xeon).", "ωB97X-D3(BJ) relaxations and vibrations, and single points in four functionals, in PySCF (5 atoms): 15 s on 4 vCPUs (AMD EPYC).", "search for a reaction's path, with the learned potential OrbMol-v2, 2 runs (30 atoms): 1,937 to 2,580 s each on 16 vCPUs (AMD EPYC).", "ωB97X-D3(BJ) saddle search and vibrations, and single points in four functionals, in PySCF (30 atoms): 3,607 s on 16 vCPUs (AMD EPYC)."]}